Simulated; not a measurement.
{"material": "P6₃/mmc K₃P(10-10) on C2/m As₂Te₃(100)", "family": "junctions of semiconductors and insulators", "design": {"substrate": "As2Te3", "film": "K3P", "fit": 1}, "method": "One abrupt interface between two stoichiometric slabs in vacuum, at 0 K, with the film strained to the substrate. Indices are on the axes of each space group's standard setting. Each crystal was relaxed beforehand in r²SCAN+rVV10 in VASP. The learned potential PET-MAD ranked its faces and endings, and with D3 chose the arrangement, and but for magnetic metals and some other magnets set the film's thinning and inner displacements and each slab's far face, which DFT holds as they are. r²SCAN+rVV10 in our DFT code (PAW, 480 eV, dipole correction) relaxed up to 6 Å on each side of the interface, and the same atoms of each slab alone, for up to three pairs of endings. The values are those of the pair with the highest work of separation less the cost of its two cuts, which is the potential's less what the bare slabs gain in DFT. Band edges are those of the unstrained bulk crystals in HSE06, plus any spin–orbit shift from r²SCAN in VASP, lined up by the atoms' potentials in each slab's middle, and followed to the interface along any field there.", "check_against_measurements": {"summary": "The valence offsets were compared with published measurements on 103 pairs, whatever face was measured, and the conduction offsets on 40, many of them derived from measured gaps. They were 0.91 and 0.93 eV off (root mean square). Half of the valence offsets were within 0.38 eV, but 19 missed by over 1 eV, and the worst by 3.9 eV. Sorted afterwards, those with a face that is said to be made neutral by a partly filled plane, or with a warning of a field, did no better than predicting no change, and those with a gap of over 6 eV were about 1.2 eV off. The work and the dipole are unchecked. About a fifth of the library was added after this comparison: most of its magnets, ordered alloys and semimetals, every crystal of over 24 atoms, and those with Pr, Nd or a noble gas.", "properties": {"valence offset": {"bar": "missed, with a mean error in a change of 0.92 eV, against a bar of 0.35 and 1.76 for predicting no change", "least_change_taken_as_resolved": "0.95 eV"}, "conduction offset": {"bar": "missed, with a mean error in a change of 0.70 eV, against a bar of 0.35 and 1.42 for predicting no change", "least_change_taken_as_resolved": "0.95 eV"}}}, "known_limit": "Our DFT code often warns that a k-mesh, which is shifted off Γ, lacks the crystal's symmetry. For 107 bulk crystals with that warning, the HSE06 gaps were within 0.1 eV of VASP's. Its effect on the slabs is untested.", "warnings": ["Spin–orbit coupling may close or invert As₂Te₃'s gap, which these edges don't allow for, so they may be out by a few tenths of an eV.", "Nothing tests how far the two crystals would react in time, or whether this interface could be grown. Other faces, endings or oxygen contents can give very different values."], "caution": "Some of these results are doubtful; see the notes after them.", "substrate": {"formula": "As2Te3", "space_group": "C2/m", "lattice_lengths_A": [14.653, 4.022, 10.022], "face": "(100)", "cells_in_the_ending": 1, "outer_planes_before_relaxing": "Te, AsTe at 1.3 Å, AsTe at 2.6 Å", "on_the_relaxed_bare_face": "each element's outermost atom lies at a depth of 0.0 Å for Te and 1.2 Å for As", "hse06_gap_eV": 0.67, "r2scan_rvv10_gap_without_spin_orbit_coupling_eV": 0.57, "spin_orbit_coupling_included": true, "bare_ionisation_energy_eV": 4.89, "bare_electron_affinity_eV": 4.22}, "film": {"formula": "K3P", "space_group": "P6_3/mmc", "lattice_lengths_A": [5.642, 5.642, 9.967], "face": "(10-10)", "cells_in_the_ending": 1, "outer_planes_before_relaxing": "K, K₂P at 1.6 Å (the cut goes through a plane of K₂, and leaves it partly filled, with K)", "on_the_relaxed_bare_face": "each element's outermost atom lies at a depth of 0.0 Å for K and 1.9 Å for P", "note": "The lattice lengths are the unstrained crystal's, and the bare levels the strained film's.", "hse06_gap_eV": 0.87, "r2scan_rvv10_gap_without_spin_orbit_coupling_eV": 0.59, "spin_orbit_coupling_included": false, "bare_ionisation_energy_eV": 2.34, "bare_electron_affinity_eV": 1.47}, "fit": "3 cells of K₃P(10-10) on 4 of As₂Te₃(100), with [0001] along [001], in 161.2 Å² and 280 atoms; the film is strained by +0.6% and −5.0% in the plane and +2.7% along its normal", "values": {"valence_offset_eV": 0.37, "conduction_offset_eV": 0.58, "work_of_separation_J_per_m2": 0.48, "shortest_distance_across_A": 3.29, "interface_dipole_eV": -2.17, "alignment": "staggered (type II), with the lower conduction edge in As₂Te₃ and the higher valence edge in K₃P"}, "standard_errors": {"valence_offset_eV": 0.2, "conduction_offset_eV": 0.2, "interface_dipole_eV": 0.2}, "definitions": {"valence_offset_eV": "The film's valence edge less the substrate's.", "conduction_offset_eV": "The film's conduction edge less the substrate's.", "work_of_separation_J_per_m2": "The energy to part the interface into two relaxed slabs, with the film still strained.", "shortest_distance_across_A": "The shortest distance between an atom of the substrate and one of the film.", "interface_dipole_eV": "How far joining raises the film's levels against the substrate's, from where a common vacuum level puts them.", "standard_errors": "Rough allowances for tied endings, a field in a slab, charge in r²SCAN's bands or a semimetal's gap on the k-mesh. They aren't statistical, and leave out the method's own error."}, "search": ["the learned potential PET-MAD, with D3's dispersion, relaxed 32 placings, and has a work of separation of 0.65 J/m² for this one", "As₂Te₃ ends, before relaxing and in one cell of its face, in Te, AsTe at 1.3 Å, AsTe at 2.6 Å", "K₃P ends, before relaxing and in one cell of its face, in K, K₂P at 1.6 Å (the cut goes through a plane of K₂, and leaves it partly filled, with K)"], "other_endings": [], "bonding": "shortest distance across 3.29 Å (K–As, the film's atom first); contacts within 1.17 times their covalent radii and 0.7 Å of both atoms' shortest: K–As 1.9 per nm² at 3.29–3.67 Å, K–Te 13.0 per nm² at 3.31–3.98 Å", "structure": {"cell_A": [[0.0, 10.022, 0.0], [-16.087, 0.0, 0.0], [0.0, 0.0, 69.12]], "symbols": "Te As Te As Te Te As Te As Te Te As Te As Te Te As Te As Te Te As Te As Te Te As Te As Te Te As Te As Te Te As Te As Te Te As Te As Te Te As Te As Te Te As Te As Te Te As Te As Te Te As Te As Te Te As Te As Te Te As Te As Te Te As Te As Te Te As Te As Te Te As Te As Te Te As Te As Te Te As Te As Te Te As Te As Te Te As Te As Te Te As Te As Te Te As Te As Te Te As Te As Te Te As Te As Te Te As Te As Te Te As Te As Te Te As Te As Te Te As Te As Te Te As Te As Te Te As Te As Te K K K P K K P K K K K P K K P K K K K P K K P K K K K P K K P K K K K P K K P K K K K P K K P K K K K P K K P K K K K P K K P K K K K P K K P K K K K P K K P K K K K P K K P K K K K P K K P K K K K P K K P K K K K P K K P K K K K P K K P K", "substrate_atoms": 160, "positions_from_the_learned_potential_A": [[-10.06, 5.13, 7.4], [-12.07, 6.5, 8.6], [-8.05, 1.83, 8.81], [-10.06, 3.48, 9.94], [-10.06, 8.78, 10.24], [-8.05, 5.36, 10.96], [-12.07, 0.61, 11.27], [-10.06, 2.27, 12.39], [-10.05, 7.55, 12.57], [-12.06, 8.96, 13.77], [-8.04, 4.61, 14.77], [-10.05, 6.02, 15.97], [-10.05, 1.3, 16.15], [-8.04, 2.95, 17.26], [-8.04, 8.18, 17.53], [-10.05, 4.8, 18.31], [-10.05, 0.01, 18.58], [-8.04, 1.66, 19.69], [-8.04, 6.96, 19.87], [-10.05, 8.37, 21.08], [-10.05, 4.02, 22.07], [-12.06, 5.43, 23.27], [-8.04, 0.71, 23.45], [-10.05, 2.36, 24.56], [-10.05, 7.59, 24.83], [-8.04, 4.21, 25.62], [-12.06, 9.44, 25.89], [-10.05, 1.07, 27.0], [-10.05, 6.37, 27.17], [-12.06, 7.78, 28.38], [-8.04, 3.43, 29.37], [-10.06, 4.86, 30.52], [-10.05, 0.18, 30.72], [-8.05, 1.81, 31.83], [-8.04, 7.1, 31.9], [-10.08, 3.67, 32.93], [-10.08, 8.89, 33.09], [-8.04, 0.45, 34.31], [-8.06, 5.74, 34.11], [-9.96, 7.04, 35.56], [-6.03, 5.13, 7.4], [-8.04, 6.5, 8.6], [-4.03, 1.83, 8.81], [-6.04, 3.48, 9.94], [-6.04, 8.78, 10.24], [-4.02, 5.36, 10.96], [-8.05, 0.61, 11.27], [-6.04, 2.27, 12.39], [-6.03, 7.55, 12.57], [-8.04, 8.96, 13.77], [-4.02, 4.61, 14.77], [-6.03, 6.02, 15.97], [-6.03, 1.3, 16.15], [-4.02, 2.95, 17.26], [-4.02, 8.18, 17.53], [-6.03, 4.8, 18.31], [-6.03, 0.01, 18.58], [-4.02, 1.66, 19.69], [-4.02, 6.96, 19.87], [-6.03, 8.37, 21.08], [-6.03, 4.02, 22.07], [-8.04, 5.43, 23.27], [-4.02, 0.71, 23.45], [-6.03, 2.36, 24.56], [-6.03, 7.59, 24.83], [-4.02, 4.21, 25.62], [-8.04, 9.44, 25.89], [-6.03, 1.07, 27.0], [-6.03, 6.37, 27.17], [-8.04, 7.78, 28.38], [-4.02, 3.43, 29.37], [-6.02, 4.86, 30.53], [-6.02, 0.17, 30.74], [-3.99, 1.81, 31.87], [-3.99, 7.04, 32.06], [-5.99, 3.67, 32.94], [-6.01, 8.88, 33.1], [-4.03, 0.49, 34.35], [-4.09, 5.73, 34.34], [-6.13, 7.01, 35.58], [-2.01, 5.13, 7.4], [-4.02, 6.5, 8.6], [-0.01, 1.83, 8.81], [-2.02, 3.48, 9.94], [-2.02, 8.78, 10.24], [-0.0, 5.36, 10.96], [-4.03, 0.61, 11.27], [-2.02, 2.27, 12.39], [-2.01, 7.55, 12.57], [-4.02, 8.96, 13.77], [-0.0, 4.61, 14.77], [-2.01, 6.02, 15.97], [-2.01, 1.3, 16.15], [-0.0, 2.95, 17.26], [-0.0, 8.18, 17.53], [-2.01, 4.8, 18.31], [-2.01, 0.01, 18.58], [-0.0, 1.66, 19.69], [-0.0, 6.96, 19.87], [-2.01, 8.37, 21.08], [-2.01, 4.02, 22.07], [-4.02, 5.43, 23.27], [-0.0, 0.71, 23.45], [-2.01, 2.36, 24.56], [-2.01, 7.59, 24.83], [-0.0, 4.21, 25.62], [-4.02, 9.44, 25.89], [-2.01, 1.07, 27.0], [-2.01, 6.37, 27.17], [-4.02, 7.78, 28.38], [-0.0, 3.43, 29.37], [-2.0, 4.87, 30.51], [-2.01, 0.11, 30.8], [-0.0, 1.82, 31.87], [-16.08, 7.01, 32.13], [-1.98, 3.65, 32.88], [-1.99, 8.89, 33.2], [-16.08, 0.56, 34.37], [-16.08, 5.78, 34.47], [-2.02, 7.04, 35.79], [-14.08, 5.13, 7.4], [-0.0, 6.5, 8.6], [-12.07, 1.83, 8.81], [-14.08, 3.48, 9.94], [-14.08, 8.78, 10.24], [-12.07, 5.36, 10.96], [-0.01, 0.61, 11.27], [-14.08, 2.27, 12.39], [-14.08, 7.55, 12.57], [-16.09, 8.96, 13.77], [-12.06, 4.61, 14.77], [-14.08, 6.02, 15.97], [-14.08, 1.3, 16.15], [-12.06, 2.95, 17.26], [-12.06, 8.18, 17.53], [-14.08, 4.8, 18.31], [-14.08, 0.01, 18.58], [-12.06, 1.66, 19.69], [-12.06, 6.96, 19.87], [-14.08, 8.37, 21.08], [-14.08, 4.02, 22.07], [-16.09, 5.43, 23.27], [-12.06, 0.71, 23.45], [-14.08, 2.36, 24.56], [-14.08, 7.59, 24.83], [-12.06, 4.21, 25.62], [-16.09, 9.44, 25.89], [-14.08, 1.07, 27.0], [-14.08, 6.37, 27.17], [-16.09, 7.78, 28.38], [-12.06, 3.43, 29.37], [-14.08, 4.87, 30.52], [-14.07, 0.11, 30.8], [-12.09, 1.82, 31.87], [-12.09, 7.04, 32.05], [-14.09, 3.65, 32.88], [-14.09, 8.89, 33.19], [-12.06, 0.5, 34.35], [-12.01, 5.75, 34.35], [-14.04, 7.03, 35.81], [-16.07, 8.16, 61.72], [-2.66, 4.88, 60.26], [-2.67, 1.41, 60.25], [-2.67, 8.15, 59.87], [-16.07, 6.44, 58.38], [-16.07, 9.87, 58.37], [-16.08, 3.14, 58.7], [-2.66, 8.15, 56.62], [-2.67, 3.15, 56.93], [-16.07, 4.84, 55.06], [-16.07, 1.46, 55.06], [-16.07, 8.16, 54.96], [-13.39, 6.47, 53.38], [-13.39, 9.85, 53.38], [-13.39, 3.15, 53.48], [-16.07, 8.16, 51.66], [-16.07, 3.15, 51.76], [-2.67, 4.84, 50.05], [-2.67, 1.46, 50.04], [-2.67, 8.16, 49.94], [-16.07, 6.47, 48.36], [-16.07, 9.85, 48.36], [-16.07, 3.15, 48.46], [-2.67, 8.16, 46.65], [-2.67, 3.15, 46.74], [-16.07, 4.84, 45.03], [-16.07, 1.46, 45.03], [-16.07, 8.16, 44.93], [-13.39, 6.47, 43.35], [-13.39, 9.85, 43.35], [-13.39, 3.15, 43.45], [-16.08, 8.32, 41.68], [-16.07, 2.39, 41.77], [-2.43, 4.37, 40.28], [-2.86, 0.93, 39.34], [-2.56, 7.81, 40.21], [-0.0, 6.16, 38.57], [-15.97, 9.55, 37.8], [-16.06, 2.74, 38.64], [-13.55, 3.17, 36.4], [-5.34, 8.16, 61.72], [-8.03, 4.88, 60.26], [-8.03, 1.41, 60.25], [-8.03, 8.15, 59.87], [-5.35, 6.44, 58.38], [-5.35, 9.87, 58.37], [-5.35, 3.14, 58.7], [-8.03, 8.15, 56.62], [-8.03, 3.15, 56.93], [-5.35, 4.84, 55.06], [-5.35, 1.46, 55.06], [-5.35, 8.16, 54.96], [-2.67, 6.47, 53.38], [-2.67, 9.85, 53.38], [-2.67, 3.15, 53.48], [-5.35, 8.16, 51.66], [-5.35, 3.15, 51.76], [-8.03, 4.84, 50.05], [-8.03, 1.46, 50.04], [-8.03, 8.16, 49.94], [-5.35, 6.47, 48.36], [-5.35, 9.85, 48.36], [-5.35, 3.15, 48.46], [-8.03, 8.16, 46.65], [-8.03, 3.15, 46.74], [-5.35, 4.84, 45.03], [-5.35, 1.46, 45.03], [-5.35, 8.16, 44.93], [-2.67, 6.47, 43.35], [-2.67, 9.85, 43.35], [-2.67, 3.15, 43.45], [-5.38, 8.41, 41.39], [-5.39, 3.37, 41.67], [-8.01, 5.45, 38.95], [-8.04, 1.76, 40.0], [-8.06, 8.5, 39.8], [-4.46, 6.21, 38.31], [-6.0, 9.99, 37.48], [-5.31, 3.06, 38.48], [-2.45, 3.13, 36.38], [-10.7, 8.16, 61.72], [-13.39, 4.88, 60.26], [-13.39, 1.41, 60.25], [-13.4, 8.15, 59.87], [-10.71, 6.44, 58.38], [-10.71, 9.87, 58.37], [-10.71, 3.14, 58.7], [-13.39, 8.15, 56.62], [-13.39, 3.15, 56.93], [-10.71, 4.84, 55.06], [-10.71, 1.46, 55.06], [-10.71, 8.16, 54.96], [-8.03, 6.47, 53.38], [-8.03, 9.85, 53.38], [-8.03, 3.15, 53.48], [-10.71, 8.16, 51.66], [-10.71, 3.15, 51.76], [-13.39, 4.84, 50.05], [-13.39, 1.46, 50.04], [-13.39, 8.16, 49.94], [-10.71, 6.47, 48.36], [-10.71, 9.85, 48.36], [-10.71, 3.15, 48.46], [-13.39, 8.16, 46.65], [-13.39, 3.15, 46.74], [-10.71, 4.84, 45.03], [-10.71, 1.46, 45.03], [-10.71, 8.16, 44.93], [-8.03, 6.47, 43.35], [-8.03, 9.85, 43.35], [-8.03, 3.15, 43.45], [-10.69, 8.45, 41.43], [-10.65, 3.43, 41.67], [-13.63, 4.43, 40.26], [-13.14, 1.01, 39.45], [-13.5, 7.86, 40.2], [-11.49, 6.3, 38.38], [-10.09, 0.01, 37.46], [-10.72, 3.12, 38.49], [-7.94, 3.3, 36.3]], "relaxed_positions_A": [[-10.06, 5.13, 7.4], [-12.07, 6.5, 8.6], [-8.05, 1.83, 8.81], [-10.06, 3.48, 9.94], [-10.06, 8.78, 10.24], [-8.05, 5.36, 10.96], [-12.07, 0.61, 11.27], [-10.06, 2.27, 12.39], [-10.05, 7.55, 12.57], [-12.06, 8.96, 13.77], [-8.04, 4.61, 14.77], [-10.05, 6.02, 15.97], [-10.05, 1.3, 16.15], [-8.04, 2.95, 17.26], [-8.04, 8.18, 17.53], [-10.05, 4.8, 18.31], [-10.05, 0.01, 18.58], [-8.04, 1.66, 19.69], [-8.04, 6.96, 19.87], [-10.05, 8.37, 21.08], [-10.05, 4.02, 22.07], [-12.06, 5.43, 23.27], [-8.04, 0.71, 23.45], [-10.05, 2.36, 24.56], [-10.05, 7.59, 24.83], [-8.04, 4.21, 25.62], [-12.06, 9.44, 25.89], [-10.05, 1.07, 27.0], [-10.05, 6.37, 27.17], [-12.06, 7.78, 28.38], [-8.04, 3.43, 29.37], [-10.06, 4.85, 30.53], [-10.06, 0.18, 30.68], [-8.04, 1.78, 31.78], [-8.05, 7.06, 31.89], [-10.09, 3.65, 32.91], [-10.08, 8.85, 33.08], [-8.04, 0.42, 34.28], [-8.07, 5.66, 34.08], [-9.96, 7.07, 35.49], [-6.03, 5.13, 7.4], [-8.04, 6.5, 8.6], [-4.03, 1.83, 8.81], [-6.04, 3.48, 9.94], [-6.04, 8.78, 10.24], [-4.02, 5.36, 10.96], [-8.05, 0.61, 11.27], [-6.04, 2.27, 12.39], [-6.03, 7.55, 12.57], [-8.04, 8.96, 13.77], [-4.02, 4.61, 14.77], [-6.03, 6.02, 15.97], [-6.03, 1.3, 16.15], [-4.02, 2.95, 17.26], [-4.02, 8.18, 17.53], [-6.03, 4.8, 18.31], [-6.03, 0.01, 18.58], [-4.02, 1.66, 19.69], [-4.02, 6.96, 19.87], [-6.03, 8.37, 21.08], [-6.03, 4.02, 22.07], [-8.04, 5.43, 23.27], [-4.02, 0.71, 23.45], [-6.03, 2.36, 24.56], [-6.03, 7.59, 24.83], [-4.02, 4.21, 25.62], [-8.04, 9.44, 25.89], [-6.03, 1.07, 27.0], [-6.03, 6.37, 27.17], [-8.04, 7.78, 28.38], [-4.02, 3.43, 29.37], [-6.02, 4.85, 30.53], [-6.03, 0.17, 30.69], [-3.98, 1.78, 31.8], [-4.0, 7.02, 32.06], [-6.0, 3.66, 32.92], [-6.02, 8.85, 33.09], [-4.03, 0.46, 34.3], [-4.12, 5.68, 34.33], [-6.14, 7.04, 35.5], [-2.01, 5.13, 7.4], [-4.02, 6.5, 8.6], [-0.01, 1.83, 8.81], [-2.02, 3.48, 9.94], [-2.02, 8.78, 10.24], [-0.0, 5.36, 10.96], [-4.03, 0.61, 11.27], [-2.02, 2.27, 12.39], [-2.01, 7.55, 12.57], [-4.02, 8.96, 13.77], [0.0, 4.61, 14.77], [-2.01, 6.02, 15.97], [-2.01, 1.3, 16.15], [0.0, 2.95, 17.26], [0.0, 8.18, 17.53], [-2.01, 4.8, 18.31], [-2.01, 0.01, 18.58], [0.0, 1.66, 19.69], [0.0, 6.96, 19.87], [-2.01, 8.37, 21.08], [-2.01, 4.02, 22.07], [-4.02, 5.43, 23.27], [0.0, 0.71, 23.45], [-2.01, 2.36, 24.56], [-2.01, 7.59, 24.83], [0.0, 4.21, 25.62], [-4.02, 9.44, 25.89], [-2.01, 1.07, 27.0], [-2.01, 6.37, 27.17], [-4.02, 7.78, 28.38], [0.0, 3.43, 29.37], [-2.0, 4.86, 30.53], [-2.02, 0.09, 30.75], [0.0, 1.78, 31.82], [-16.09, 7.0, 32.11], [-1.99, 3.62, 32.85], [-2.01, 8.85, 33.19], [-16.08, 0.53, 34.32], [-16.09, 5.75, 34.45], [-2.0, 7.09, 35.71], [-14.08, 5.13, 7.4], [-0.0, 6.5, 8.6], [-12.07, 1.83, 8.81], [-14.08, 3.48, 9.94], [-14.08, 8.78, 10.24], [-12.07, 5.36, 10.96], [-0.01, 0.61, 11.27], [-14.08, 2.27, 12.39], [-14.08, 7.55, 12.57], [-16.09, 8.96, 13.77], [-12.06, 4.61, 14.77], [-14.08, 6.02, 15.97], [-14.08, 1.3, 16.15], [-12.06, 2.95, 17.26], [-12.06, 8.18, 17.53], [-14.08, 4.8, 18.31], [-14.08, 0.01, 18.58], [-12.06, 1.66, 19.69], [-12.06, 6.96, 19.87], [-14.08, 8.37, 21.08], [-14.08, 4.02, 22.07], [-16.09, 5.43, 23.27], [-12.06, 0.71, 23.45], [-14.08, 2.36, 24.56], [-14.08, 7.59, 24.83], [-12.06, 4.21, 25.62], [-16.09, 9.44, 25.89], [-14.08, 1.07, 27.0], [-14.08, 6.37, 27.17], [-16.09, 7.78, 28.38], [-12.06, 3.43, 29.37], [-14.09, 4.87, 30.54], [-14.08, 0.09, 30.75], [-12.1, 1.78, 31.8], [-12.09, 7.02, 32.05], [-14.1, 3.61, 32.86], [-14.09, 8.86, 33.17], [-12.05, 0.46, 34.29], [-12.0, 5.71, 34.34], [-14.05, 7.07, 35.71], [-16.07, 8.13, 61.73], [-2.67, 4.85, 60.26], [-2.67, 1.38, 60.25], [-2.67, 8.12, 59.87], [-16.08, 6.41, 58.38], [-16.07, 9.84, 58.37], [-16.08, 3.11, 58.7], [-2.67, 8.12, 56.62], [-2.67, 3.11, 56.93], [-16.07, 4.81, 55.06], [-16.07, 1.43, 55.06], [-16.07, 8.13, 54.96], [-13.39, 6.44, 53.38], [-13.39, 9.82, 53.38], [-13.39, 3.12, 53.48], [-16.07, 8.13, 51.66], [-16.07, 3.12, 51.76], [-2.67, 4.81, 50.05], [-2.67, 1.43, 50.05], [-2.67, 8.13, 49.95], [-16.07, 6.44, 48.36], [-16.07, 9.82, 48.36], [-16.07, 3.12, 48.46], [-2.67, 8.13, 46.65], [-2.67, 3.12, 46.75], [-16.07, 4.81, 45.03], [-16.07, 1.43, 45.03], [-16.07, 8.13, 44.93], [-13.39, 6.44, 43.35], [-13.39, 9.82, 43.35], [-13.39, 3.12, 43.45], [-16.08, 8.25, 41.71], [-16.07, 2.46, 41.77], [-2.46, 4.39, 40.28], [-2.85, 0.98, 39.41], [-2.56, 7.84, 40.16], [0.0, 6.15, 38.51], [-15.97, 9.56, 37.86], [-16.05, 2.78, 38.61], [-13.55, 3.17, 36.41], [-5.34, 8.13, 61.73], [-8.03, 4.85, 60.26], [-8.03, 1.38, 60.25], [-8.04, 8.12, 59.87], [-5.35, 6.41, 58.38], [-5.35, 9.84, 58.37], [-5.35, 3.11, 58.7], [-8.03, 8.12, 56.62], [-8.03, 3.11, 56.93], [-5.35, 4.81, 55.06], [-5.35, 1.43, 55.06], [-5.35, 8.13, 54.96], [-2.67, 6.44, 53.38], [-2.67, 9.82, 53.38], [-2.67, 3.12, 53.48], [-5.35, 8.13, 51.66], [-5.35, 3.12, 51.76], [-8.03, 4.81, 50.05], [-8.03, 1.43, 50.05], [-8.03, 8.13, 49.95], [-5.35, 6.44, 48.36], [-5.35, 9.82, 48.36], [-5.35, 3.12, 48.46], [-8.03, 8.13, 46.65], [-8.03, 3.12, 46.75], [-5.35, 4.81, 45.03], [-5.35, 1.43, 45.03], [-5.35, 8.13, 44.93], [-2.67, 6.44, 43.35], [-2.67, 9.82, 43.35], [-2.67, 3.12, 43.45], [-5.38, 8.3, 41.48], [-5.39, 3.3, 41.67], [-8.0, 5.48, 38.95], [-8.03, 1.82, 40.04], [-8.06, 8.56, 39.83], [-4.47, 6.25, 38.26], [-5.96, 9.98, 37.54], [-5.3, 3.12, 38.44], [-2.46, 3.14, 36.39], [-10.71, 8.13, 61.73], [-13.39, 4.85, 60.26], [-13.39, 1.38, 60.25], [-13.4, 8.12, 59.87], [-10.71, 6.41, 58.38], [-10.71, 9.84, 58.37], [-10.72, 3.11, 58.7], [-13.39, 8.12, 56.62], [-13.4, 3.11, 56.93], [-10.71, 4.81, 55.06], [-10.71, 1.43, 55.06], [-10.71, 8.13, 54.96], [-8.03, 6.44, 53.38], [-8.03, 9.82, 53.38], [-8.03, 3.12, 53.48], [-10.71, 8.13, 51.66], [-10.71, 3.12, 51.76], [-13.39, 4.81, 50.05], [-13.39, 1.43, 50.05], [-13.39, 8.13, 49.95], [-10.71, 6.44, 48.36], [-10.71, 9.82, 48.36], [-10.71, 3.12, 48.46], [-13.39, 8.13, 46.65], [-13.39, 3.12, 46.75], [-10.71, 4.81, 45.03], [-10.71, 1.43, 45.03], [-10.71, 8.13, 44.93], [-8.03, 6.44, 43.35], [-8.03, 9.82, 43.35], [-8.03, 3.12, 43.45], [-10.7, 8.32, 41.51], [-10.66, 3.34, 41.68], [-13.61, 4.46, 40.26], [-13.16, 1.07, 39.53], [-13.52, 7.9, 40.15], [-11.5, 6.33, 38.33], [-10.13, 0.0, 37.53], [-10.72, 3.18, 38.44], [-7.99, 3.28, 36.34]], "largest_force_eV_per_A": 0.027}, "notes_on_the_results": {"warnings": ["K₃P's bare levels, and so the dipole, are those of its partly filled plane, and may be far from a real surface's. So may the line-up, where the crystals hardly bond.", "In r²SCAN's narrower gaps the two crystals' bands overlap, so charge that passes between them may make the offsets too small.", "The joined cell has rearranged, moving an atom of K in K₃P by 1.3 Å, and another search could end elsewhere."]}, "run_times": ["structure search with the learned potential PET-MAD and D3 (280 atoms): 610 s on 16 vCPUs (AMD EPYC).", "r²SCAN+rVV10 potentials and edges of a bulk crystal in our DFT code, 2 runs (8 to 10 atoms): 6 to 7 s each on 16 vCPUs (AMD EPYC).", "HSE06 band edges of a bulk crystal in our DFT code, 2 runs (8 to 10 atoms): 8 to 19 s each on 16 vCPUs (AMD EPYC).", "r²SCAN+rVV10 relaxation of a slab in our DFT code (280 atoms): 2,820 s on 60 vCPUs (Intel Xeon).", "r²SCAN+rVV10 single point of a slab in our DFT code (280 atoms): 704 s on 60 vCPUs (Intel Xeon).", "r²SCAN+rVV10 relaxation of a slab in our DFT code, 2 runs (120 to 160 atoms): 110 to 277 s each on 16 vCPUs (AMD EPYC).", "r²SCAN+rVV10 single point of a slab in our DFT code, 2 runs (120 to 160 atoms): 116 to 297 s each on 16 vCPUs (AMD EPYC).", "r²SCAN+rVV10 relaxation of a slab in our DFT code, with no result as it stopped with an error, 2 runs: 931 to 1,193 s each on 16 vCPUs (Intel Xeon).", "r²SCAN+rVV10 single point of a slab in our DFT code, with no result as it stopped with an error, 2 runs: 1,152 to 1,802 s each on 16 vCPUs (Intel Xeon)."]}